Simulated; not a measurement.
{"title": "I dissolved in TiC, between its sites and at its vacancies", "series": ["I in conducting carbides, at vacancies", "I in conducting carbides, between the sites", "Light impurities in TiC, at C vacancies", "Light impurities in TiC, at Ti vacancies", "Light impurities in TiC, between the sites"], "method": "Plane-wave PAW DFT in VASP 6.6.1, in a neutral periodic cell of the ideal crystal, of fixed size, with no spin–orbit coupling. The supercells have no spin, though PBEsol tested the guest's main structures for a moment. The learned potentials PET-OMat-S 1.0 and PET-MAD-S 1.6 proposed structures and shaped the optimiser's steps, and give none of the values. r²SCAN relaxed them with quicker settings: a coarse 2×2×2 k-mesh, a smearing of 0.2 eV, a cutoff of 400 eV, and softer PAW datasets, some with fewer semicore shells. Those also gave the guest's force constants, by central differences with the host held still. Its final energies are single points at 500 eV, with the recommended or harder datasets, on a 5×5×5 mesh in the coarse mesh's density (Harris's energy), extrapolated from a smearing of 0.1 eV to none. For those each structure was given any symmetry that it had within 0.1 Å, and stretched to those datasets' lattice, which was relaxed at 800 eV. r²SCAN+rVV10, PBEsol and RPBE gave single points at those structures on the coarse mesh, stretched to each one's own lattice (for r²SCAN+rVV10 only to first order, by the pressure), and take r²SCAN's correction for the mesh and its force constants. Each relaxed its own gases and elements.", "search": "Each potential relaxed the guest from starts all over the crystal and within 2.8 Å of each vacancy, and shook the lowest forms. Forms with a neighbour of another element in the vacancy, and the guest at that neighbour's site, were also sought. r²SCAN screened the unlike low ones by single points, and relaxed the likeliest. A lower form can be missed, and the guest meets no other defect or guest. Twenty random cases were searched again, harder and from another seed but with the same potentials. They gave no lower interstitial, and one trap that was 0.04 eV lower. ", "definitions": "A solution energy is that of putting one guest atom in the crystal, in the lowest form found, and is positive where that costs energy. It's static unless it has the zero-point energies, of the guest and the gas alone. At a vacancy the guest may take the empty site or lie beside it, and the removed atom joins its own pure element (diamond; hexagonal close-packed Ti), so those energies are lower in a crystal that is poor in that element, and the sites are not for one equilibrium. A binding energy is that gained when an interstitial guest meets a vacancy that is already there. A solubility is the guests per host atom in equilibrium with 1 bar of each named gas, for an ideal gas and guests that don't meet. Above about −2 it only says how far the guest's activity must fall for the solution to be dilute, and any compound that the guest forms with the host would cap it. Values at a temperature count the guest's own harmonic vibrations and its equivalent places, but not the host's vibrations, expansion, melting or changes of phase, which can be worth a decade or two. A relaxation volume is the defect's swelling of the crystal at a fixed shape: the rise in the cell's pressure times its volume, over the bulk modulus for an even scaling of the perfect crystal. A free crystal's can differ much where the crystal is anisotropic or its atoms shift under pressure, and a small one even in sign. The strain energy is roughly what the even swelling would release, and hasn't been taken off.", "known_errors": "We found no sound measurement for this sort of guest and host, so these values are unchecked. In tests, a still finer mesh moved solution and binding energies by up to 0.07 eV (6%) in eight cases, harder datasets at 600 eV by up to 0.04 eV (1%) in six, and a self-consistent density moved five solution energies by up to 0.03 eV (1%). Seventeen metals' vacancies were within 3% of a second program's. The fine mesh's own correction can be 0.6 eV (20 to 60%), so the other methods, which borrow it, aren't wholly independent. The cell's size wasn't tested. Relaxation volumes come from the coarse mesh, and were up to 12% off for five interstitials, and probably about 20% for copper's vacancy, though one doubtful test gave 50%.", "doubts": ["Some of these results are doubtful; see the notes after them."], "host": {"name": "TiC", "structure": "rock salt", "space_group": "Fm-3m (225)", "r²SCAN lattice constants, Å": [4.333, 4.333, 4.333], "r²SCAN bulk modulus, under a uniform stretch with no relaxation, GPa": 262, "supercell": "128 sites, about 12 Å or more from their images", "formation energy, eV per atom": {"r²SCAN": -1.03, "r²SCAN+rVV10": -1.05, "PBEsol": -0.92, "RPBE": -0.87}, "r²SCAN mean Bader charges, e": {"Ti": 1.76, "C": -1.76}}, "forms": {"as an interstitial": {"solution energy, eV": {"from I₂ gas": {"static": {"r²SCAN": 9.75, "r²SCAN+rVV10": 9.63, "PBEsol": 8.85, "RPBE": 9.41}, "with zero-point energies": {"r²SCAN": 9.79, "r²SCAN+rVV10": 9.67, "PBEsol": 8.89, "RPBE": 9.45}}, "from HI, leaving H₂": {"static": {"r²SCAN": 9.83, "r²SCAN+rVV10": 9.7, "PBEsol": 8.94, "RPBE": 9.45}, "with zero-point energies": {"r²SCAN": 9.86, "r²SCAN+rVV10": 9.74, "PBEsol": 8.97, "RPBE": 9.49}}}, "agreement": "r²SCAN, r²SCAN+rVV10, PBEsol and RPBE put the static solution energy from I₂ gas from 8.85 to 9.75 eV, a spread of 9% of r²SCAN's value.", "log₁₀ of the solubility in this form": {"under I₂": {"100 °C": {"r²SCAN": -136.4, "r²SCAN+rVV10": -134.7, "PBEsol": -124.4, "RPBE": -131.7}, "400 °C": {"r²SCAN": -77.4, "r²SCAN+rVV10": -76.5, "PBEsol": -70.9, "RPBE": -74.9}, "800 °C": {"r²SCAN": -50.0, "r²SCAN+rVV10": -49.4, "PBEsol": -46.0, "RPBE": -48.4}}, "under HI and H₂": {"100 °C": {"r²SCAN": -138.1, "r²SCAN+rVV10": -136.2, "PBEsol": -126.2, "RPBE": -132.9}, "400 °C": {"r²SCAN": -78.6, "r²SCAN+rVV10": -77.6, "PBEsol": -72.1, "RPBE": -75.7}, "800 °C": {"r²SCAN": -50.9, "r²SCAN+rVV10": -50.3, "PBEsol": -46.9, "RPBE": -49.1}}}, "r²SCAN's lowest form": {"form": "The guest is on a site of C, 0.08 Å from its centre. An atom of C (2.9 Å from the guest) lies off the sites, or shares one.", "guest's nearest atoms' distances, Å": {"Ti": [2.46, 2.46, 2.48, 2.49, 2.49, 2.49], "C": [2.92, 2.92, 2.92, 3.07, 3.07, 3.11, 3.12, 3.12, 3.13, 3.13, 3.15, 3.16, 3.16]}, "guest's Bader charge, e": -0.51, "guest's Bader volume, Å³": 19.8, "quanta of the guest's vibrations, meV": [28, 29, 31], "relaxation volume, Å³": 29.6, "strain energy of the fixed cell, eV": 0.55, "atoms around the guest (x y z from it, Å)": "Ti -2.46 -0.16 0.00; Ti 0.00 -0.16 -2.46; Ti 0.34 2.44 0.34; Ti 0.05 -0.08 2.49; Ti 2.49 -0.08 0.05; Ti 0.04 -2.49 0.04; C -2.02 2.10 -0.10; C -0.10 2.10 -2.02; C -1.05 2.51 -1.05; C 2.20 -0.06 -2.15; C -2.15 -0.06 2.20; C -2.20 -0.11 -2.20; C 0.02 -2.25 -2.16; C -2.16 -2.25 0.02; C 0.06 2.12 2.30; C 2.30 2.12 0.06; C 2.22 -0.08 2.22; C 2.21 -2.25 0.03; C 0.03 -2.25 2.21"}, "other low forms": [{"static energy over that form, eV": {"r²SCAN": 0.02, "r²SCAN+rVV10": 0.0, "PBEsol": -0.13, "RPBE": 0.0}, "in r²SCAN": {"form": "The guest is on a site of C, 0.09 Å from its centre. An atom of C (3.4 Å from the guest) lies off the sites, or shares one.", "guest's nearest atoms' distances, Å": {"Ti": [2.46, 2.46, 2.47, 2.47, 2.47, 2.5], "C": [3.01, 3.01, 3.07, 3.07, 3.09, 3.09, 3.12, 3.12, 3.12, 3.12, 3.15, 3.15]}, "guest's Bader charge, e": -0.52, "guest's Bader volume, Å³": 19.9, "quanta of the guest's vibrations, meV": [28, 30, 31], "relaxation volume, Å³": 28.1, "strain energy of the fixed cell, eV": 0.5, "atoms around the guest (x y z from it, Å)": "Ti -2.45 -0.14 -0.02; Ti -0.02 -0.14 -2.45; Ti 0.19 2.46 0.19; Ti 0.03 -0.08 2.47; Ti 2.47 -0.08 0.03; Ti 0.03 -2.50 0.03; C -2.06 2.18 -0.16; C -0.16 2.18 -2.06; C 2.19 -0.06 -2.15; C -2.15 -0.06 2.19; C 0.05 2.12 2.24; C 2.24 2.12 0.05; C -2.20 -0.17 -2.20; C 0.02 -2.25 -2.16; C 2.21 -0.08 2.21; C -2.16 -2.25 0.02; C 2.21 -2.25 0.03; C 0.03 -2.25 2.21; C -1.29 2.91 -1.29"}}]}, "at the C vacancy": {"lone vacancy's formation energy, eV": {"r²SCAN": 0.85, "r²SCAN+rVV10": 0.93, "PBEsol": 0.69, "RPBE": 0.52}, "solution energy, with the making of the vacancy, eV": {"from I₂ gas": {"static": {"r²SCAN": 6.61, "r²SCAN+rVV10": 6.43, "PBEsol": 6.08, "RPBE": 6.61}, "with zero-point energies": {"r²SCAN": 6.64, "r²SCAN+rVV10": 6.47, "PBEsol": 6.11, "RPBE": 6.65}}, "from HI, leaving H₂": {"static": {"r²SCAN": 6.68, "r²SCAN+rVV10": 6.5, "PBEsol": 6.16, "RPBE": 6.65}, "with zero-point energies": {"r²SCAN": 6.72, "r²SCAN+rVV10": 6.54, "PBEsol": 6.2, "RPBE": 6.68}}}, "binding energy, eV": {"static": {"r²SCAN": 4.0, "r²SCAN+rVV10": 4.13, "PBEsol": 3.46, "RPBE": 3.33}, "with zero-point energies": {"r²SCAN": 4.0, "r²SCAN+rVV10": 4.13, "PBEsol": 3.46, "RPBE": 3.33}}, "agreement": "r²SCAN, r²SCAN+rVV10, PBEsol and RPBE put the static binding energy from 3.33 to 4.13 eV, a spread of 20% of r²SCAN's value.", "log₁₀ of the vacancies per host atom that would trap half of the guests": {"100 °C": {"r²SCAN": -52.7, "r²SCAN+rVV10": -54.4, "PBEsol": -45.7, "RPBE": -43.6}, "400 °C": {"r²SCAN": -28.6, "r²SCAN+rVV10": -29.5, "PBEsol": -24.8, "RPBE": -23.6}, "800 °C": {"r²SCAN": -17.4, "r²SCAN+rVV10": -18.0, "PBEsol": -15.1, "RPBE": -14.2}}, "in r²SCAN": {"form": "The guest is on a site of C, 0.0 Å from its centre.", "guest's nearest atoms' distances, Å": {"Ti": [2.46, 2.46, 2.46, 2.46, 2.46, 2.46], "C": [3.09, 3.09, 3.09, 3.09, 3.09, 3.09, 3.09, 3.09, 3.09, 3.09, 3.09, 3.09]}, "guest's Bader charge, e": -0.51, "guest's Bader volume, Å³": 19.7, "quanta of the guest's vibrations, meV": [30, 30, 30], "relaxation volume, Å³": 21.1, "strain energy of the fixed cell, eV": 0.28, "atoms around the guest (x y z from it, Å)": "Ti -2.46 0.00 0.00; Ti 0.00 -2.46 0.00; Ti 0.00 0.00 2.46; Ti 0.00 0.00 -2.46; Ti 0.00 2.46 0.00; Ti 2.46 0.00 0.00; C 0.00 2.19 2.19; C 0.00 -2.19 -2.19; C 2.19 0.00 2.19; C 2.19 -2.19 0.00; C -2.19 0.00 -2.19; C -2.19 2.19 0.00; C 2.19 2.19 0.00; C 2.19 0.00 -2.19; C 0.00 2.19 -2.19; C -2.19 -2.19 0.00; C -2.19 0.00 2.19; C 0.00 -2.19 2.19"}}, "at the Ti vacancy": {"lone vacancy's formation energy, eV": {"r²SCAN": 6.5, "r²SCAN+rVV10": 6.71, "PBEsol": 5.8, "RPBE": 5.32}, "solution energy, with the making of the vacancy, eV": {"from I₂ gas": {"static": {"r²SCAN": 10.32, "r²SCAN+rVV10": 10.08, "PBEsol": 9.39, "RPBE": 9.9}, "with zero-point energies": {"r²SCAN": 10.34, "r²SCAN+rVV10": 10.1, "PBEsol": 9.41, "RPBE": 9.92}}, "from HI, leaving H₂": {"static": {"r²SCAN": 10.4, "r²SCAN+rVV10": 10.15, "PBEsol": 9.48, "RPBE": 9.93}, "with zero-point energies": {"r²SCAN": 10.42, "r²SCAN+rVV10": 10.17, "PBEsol": 9.5, "RPBE": 9.96}}}, "binding energy, eV": {"static": {"r²SCAN": 5.93, "r²SCAN+rVV10": 6.26, "PBEsol": 5.26, "RPBE": 4.84}, "with zero-point energies": {"r²SCAN": 5.95, "r²SCAN+rVV10": 6.28, "PBEsol": 5.28, "RPBE": 4.86}}, "agreement": "r²SCAN, r²SCAN+rVV10, PBEsol and RPBE put the static binding energy from 4.84 to 6.26 eV, a spread of 24% of r²SCAN's value.", "log₁₀ of the vacancies per host atom that would trap half of the guests": {"100 °C": {"r²SCAN": -78.7, "r²SCAN+rVV10": -83.0, "PBEsol": -69.8, "RPBE": -63.8}, "400 °C": {"r²SCAN": -42.9, "r²SCAN+rVV10": -45.3, "PBEsol": -38.1, "RPBE": -34.7}, "800 °C": {"r²SCAN": -26.3, "r²SCAN+rVV10": -27.8, "PBEsol": -23.3, "RPBE": -21.2}}, "the lone vacancy, in r²SCAN": "Its lowest form found isn't the plain one. Sites with no atom of their own within 0.7 Å: Ti (0.0 Å from the emptied site), C (2.2 Å from the emptied site), C (2.2 Å from the emptied site). An atom of C (0.8 Å from the emptied site) lies off the sites, or shares one. An atom of C (0.8 Å from the emptied site) lies off the sites, or shares one.", "in r²SCAN": {"form": "The guest is on a site of Ti, 0.0 Å from its centre.", "guest's nearest atoms' distances, Å": {"C": [2.21, 2.21, 2.21, 2.21, 2.21, 2.21]}, "guest's Bader charge, e": 1.45, "guest's Bader volume, Å³": 13.7, "quanta of the guest's vibrations, meV": [19, 19, 19], "relaxation volume, Å³": 7.6, "strain energy of the fixed cell, eV": 0.04, "atoms around the guest (x y z from it, Å)": "C 2.21 0.00 0.00; C 0.00 2.21 0.00; C 0.00 0.00 -2.21; C 0.00 0.00 2.21; C 0.00 -2.21 0.00; C -2.21 0.00 0.00; Ti 0.00 2.20 2.20; Ti 0.00 -2.20 -2.20; Ti 2.20 0.00 2.20; Ti 2.20 -2.20 0.00; Ti -2.20 0.00 -2.20; Ti -2.20 2.20 0.00; Ti 2.20 2.20 0.00; Ti 2.20 0.00 -2.20; Ti 0.00 2.20 -2.20; Ti -2.20 -2.20 0.00; Ti -2.20 0.00 2.20; Ti 0.00 -2.20 2.20"}}}, "notes_on_the_results": {"doubts": ["In the lowest interstitial at least one of the host's atoms has left its own site, which may take a high barrier. The values assume that such an atom stays near, though it may go off altogether and leave the guest with a vacancy.", "The fixed cell holds 0.55 eV of strain with the lowest interstitial, and in a larger one its energy would probably be lower by half of that or more.", "The fixed cell holds 0.28 eV of strain with the guest at the C vacancy, and in a larger one its energy would probably be lower by half of that or more."]}, "run_times": ["a perfect crystal, relaxed in r²SCAN in VASP, 4 runs (2 atoms): 58 to 251 s each on 32 vCPUs (AMD EPYC).", "a perfect crystal, relaxed in PBEsol in VASP, 3 runs (2 atoms): 49 to 151 s each on 32 vCPUs (AMD EPYC, Intel Xeon).", "a perfect crystal, relaxed in RPBE in VASP, 3 runs (2 atoms): 35 to 138 s each on 32 vCPUs (AMD EPYC, Intel Xeon).", "a perfect crystal, relaxed in r²SCAN+rVV10 in VASP, 3 runs (2 atoms): 68 to 262 s each on 32 vCPUs (AMD EPYC, Intel Xeon).", "a reference gas, relaxed in r²SCAN in VASP, with its vibrations, 3 runs (2 atoms): 191 to 381 s each on 16 vCPUs (AMD EPYC, Intel Xeon).", "a reference gas, relaxed in PBEsol in VASP, with its vibrations, 3 runs (2 atoms): 65 to 195 s each on 16 vCPUs (AMD EPYC).", "a reference gas, relaxed in RPBE in VASP, with its vibrations, 3 runs (2 atoms): 65 to 102 s each on 16 vCPUs (AMD EPYC).", "a reference gas, relaxed in r²SCAN+rVV10 in VASP, with its vibrations, 3 runs (2 atoms): 435 to 550 s each on 16 vCPUs (AMD EPYC, Intel Xeon).", "single points in r²SCAN and r²SCAN+rVV10 in VASP, with Bader charges by critic2, and r²SCAN's levels on the fine mesh, 10 runs (127 to 129 atoms): 1,530 to 9,682 s each on 32 vCPUs (AMD EPYC, Intel Xeon).", "a PBEsol single point in VASP, on the coarse mesh, 10 runs (127 to 129 atoms): 644 to 1,233 s each on 16 vCPUs (AMD EPYC, Intel Xeon).", "a RPBE single point in VASP, on the coarse mesh, 10 runs (127 to 129 atoms): 756 to 1,201 s each on 16 vCPUs (AMD EPYC, Intel Xeon).", "a search for forms and paths with the learned potential PET-OMat-S 1.0, which only proposes structures (129 atoms): 3,134 s on 8 vCPUs (Intel Xeon).", "a search for forms and paths with the learned potential PET-MAD-S 1.6, which only proposes structures (129 atoms): 4,782 s on 8 vCPUs (AMD EPYC).", "the choice of the next runs, with any further paths from the learned potential PET-OMat-S 1.0, 10 runs: 20 to 699 s each on 4 vCPUs (AMD EPYC, Intel Xeon).", "a r²SCAN single point in VASP, to screen a proposed structure, 111 runs (127 to 129 atoms): 460 to 2,187 s each on 16 vCPUs (AMD EPYC, Intel Xeon).", "a r²SCAN relaxation in VASP, with the guest's force constants, 5 runs (128 to 129 atoms): 1,858 to 3,083 s each on 32 vCPUs (AMD EPYC, Intel Xeon).", "a r²SCAN search for a saddle in VASP, with the guest's force constants and a descent to its ends, 4 runs (129 atoms): 4,164 to 13,180 s each on 32 vCPUs (AMD EPYC, Intel Xeon).", "PBEsol single points in VASP, with and without spin, 4 runs (128 to 129 atoms): 1,458 to 2,197 s each on 16 vCPUs (AMD EPYC).", "a search for single sites' forms with the learned potential PET-MAD-S 1.6, which only proposes structures, 2 runs (127 atoms): 496 to 520 s each on 4 vCPUs (AMD EPYC).", "a search for single sites' forms with the learned potential PET-OMat-S 1.0, which only proposes structures, 2 runs (127 atoms): 304 to 370 s each on 4 vCPUs (AMD EPYC).", "a r²SCAN relaxation in VASP, 2 runs (127 atoms): 1,000 to 1,546 s each on 32 vCPUs (AMD EPYC, Intel Xeon).", "a search for the guest's forms at a vacancy with the learned potential PET-OMat-S 1.0, which only proposes structures, 4 runs (128 atoms): 116 to 201 s each on 8 vCPUs (AMD EPYC).", "a search for the guest's forms at a vacancy with the learned potential PET-MAD-S 1.6, which only proposes structures, 2 runs (128 atoms): 150 to 471 s each on 8 vCPUs (AMD EPYC, Intel Xeon)."]}